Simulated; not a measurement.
{"material": "amorphous Si₅₂Al₁₉Sc₁₉Ti₁₀ oxide", "family": "silicate, aluminate and oxynitride glasses", "design": {"Al": 19, "Mg": 0, "Sr": 0, "La": 0, "Y": 0, "Sc": 19, "Ta": 0, "Ti": 10, "nitrogen": 0}, "nominal_atomic_percent": {"Si": 18.5, "Al": 6.76, "Sc": 6.76, "Ti": 3.56, "O": 64.41}, "method": "One small cell of this glass, which a learned potential quenched from the melt. r²SCAN in the DFT code relaxed the atoms without spin, in a cell whose volume the potential had set, and HSE06 was run on the result. A gap lies between a cell's highest filled and lowest empty levels at Γ, so tail and defect states count. The formation energy is from the elements' crystals and O₂ and N₂ molecules, with no correction. The quench is many orders of magnitude faster than any real melt's, and the glass has no hydrogen or pores, so a deposited film may be denser or lighter. This composition may crystallise or unmix when it is really melted.", "check_against_measurements": "None of these values has been checked against measurements.", "atoms_in_the_cell": {"Al": 5, "O": 51, "Sc": 5, "Si": 15, "Ti": 3}, "shows_crystalline_order": false, "formation_energy_ev_per_atom": -3.098, "r2scan_gap_ev": 3.753, "hse06_gap_ev": 5.119, "relaxation": {"converged": true, "steps": 7, "energy_change_ev": -0.13, "largest_force_left_ev_per_angstrom": 0.035}, "structure_from_the_learned_potential": {"cubic_cell_side_angstrom": 10.311, "positions_angstrom": {"Al": [[5.004, 8.969, 8.722], [0.122, 2.428, 1.677], [7.705, 0.861, 7.233], [1.981, 9.414, 9.149], [6.999, 1.846, 4.174]], "O": [[2.062, 6.822, 1.676], [5.886, 0.419, 4.137], [2.463, 9.736, 2.284], [3.137, 4.375, 1.022], [6.276, 3.387, 4.605], [9.724, 6.567, 1.143], [4.027, 2.2, 10.101], [1.892, 0.633, 8.188], [7.701, 2.004, 2.586], [6.512, 8.439, 5.31], [3.708, 5.312, 6.393], [0.709, 5.997, 6.881], [1.782, 8.026, 8.169], [0.436, 3.43, 7.714], [8.228, 5.126, 4.094], [2.414, 4.813, 8.609], [7.927, 4.169, 6.54], [1.472, 2.513, 0.481], [5.548, 7.51, 7.768], [5.067, 4.656, 8.724], [0.289, 6.121, 3.597], [9.279, 7.838, 9.13], [0.287, 0.904, 2.464], [3.901, 2.829, 7.497], [10.092, 3.873, 2.475], [4.526, 6.557, 1.028], [6.138, 5.93, 5.568], [6.078, 8.545, 10.169], [10.189, 5.344, 9.295], [2.225, 7.719, 5.55], [4.507, 8.501, 3.651], [0.222, 8.568, 2.441], [7.815, 9.499, 7.618], [4.591, 10.197, 7.582], [0.906, 9.951, 0.153], [3.118, 0.92, 5.297], [7.424, 0.346, 0.574], [3.631, 5.596, 3.373], [8.058, 1.554, 5.595], [6.929, 8.8, 2.552], [10.117, 8.478, 6.622], [9.237, 2.171, 0.377], [6.445, 1.721, 8.083], [9.227, 1.557, 7.779], [6.682, 2.909, 0.256], [7.65, 5.943, 9.971], [8.015, 7.01, 6.999], [10.222, 3.722, 5.052], [4.993, 10.125, 1.608], [3.562, 8.95, 9.77], [3.328, 2.139, 2.39]], "Sc": [[3.795, 8.499, 1.435], [0.375, 1.781, 9.11], [3.774, 6.66, 4.972], [5.837, 6.343, 9.726], [3.769, 0.564, 3.422]], "Si": [[6.433, 9.545, 1.144], [6.538, 7.27, 6.447], [9.79, 4.699, 3.801], [6.015, 9.092, 3.91], [3.041, 2.761, 0.956], [3.731, 4.456, 7.713], [0.483, 6.994, 2.246], [8.853, 8.277, 7.622], [0.908, 9.899, 1.815], [1.188, 7.578, 6.754], [9.177, 6.419, 9.957], [7.729, 1.903, 0.987], [0.873, 4.964, 8.103], [3.339, 5.723, 1.825], [7.104, 4.627, 5.179]], "Ti": [[9.289, 2.98, 6.442], [5.513, 2.761, 9.166], [3.364, 1.072, 7.028]]}}, "structure_relaxed_by_dft": {"cubic_cell_side_angstrom": 10.311, "positions_angstrom": {"Al": [[5.009, 8.992, 8.703], [0.154, 2.427, 1.673], [7.715, 0.86, 7.284], [1.991, 9.431, 9.127], [6.991, 1.815, 4.196]], "O": [[2.056, 6.82, 1.673], [5.862, 0.395, 4.144], [2.473, 9.746, 2.29], [3.154, 4.371, 1.001], [6.266, 3.358, 4.62], [9.708, 6.565, 1.159], [4.06, 2.187, 10.096], [1.904, 0.666, 8.188], [7.716, 1.976, 2.616], [6.497, 8.418, 5.321], [3.717, 5.4, 6.424], [0.698, 6.016, 6.909], [1.816, 8.063, 8.115], [0.433, 3.438, 7.697], [8.206, 5.099, 4.05], [2.419, 4.806, 8.601], [7.968, 4.141, 6.498], [1.504, 2.483, 0.48], [5.537, 7.504, 7.768], [5.073, 4.68, 8.735], [0.277, 6.118, 3.597], [9.287, 7.812, 9.131], [0.299, 0.905, 2.46], [3.904, 2.869, 7.459], [10.099, 3.89, 2.436], [4.509, 6.571, 1.029], [6.157, 5.901, 5.583], [6.085, 8.547, 10.172], [10.195, 5.319, 9.322], [2.14, 7.719, 5.468], [4.5, 8.459, 3.662], [0.229, 8.574, 2.447], [7.788, 9.489, 7.652], [4.594, 10.189, 7.533], [0.92, 9.922, 0.154], [3.113, 0.926, 5.319], [7.431, 0.344, 0.575], [3.599, 5.571, 3.367], [8.046, 1.543, 5.633], [6.925, 8.809, 2.561], [10.089, 8.493, 6.637], [9.249, 2.168, 0.392], [6.443, 1.732, 8.13], [9.245, 1.531, 7.809], [6.692, 2.907, 0.301], [7.645, 5.923, 9.985], [8.001, 6.998, 7.027], [10.179, 3.692, 5.001], [4.989, 10.135, 1.603], [3.576, 8.977, 9.763], [3.352, 2.162, 2.398]], "Sc": [[3.787, 8.524, 1.426], [0.394, 1.793, 9.085], [3.7, 6.686, 4.936], [5.84, 6.368, 9.743], [3.746, 0.593, 3.434]], "Si": [[6.432, 9.549, 1.159], [6.535, 7.244, 6.449], [9.771, 4.702, 3.762], [5.992, 9.066, 3.914], [3.065, 2.754, 0.946], [3.746, 4.485, 7.701], [0.487, 6.999, 2.25], [8.836, 8.266, 7.632], [0.916, 9.902, 1.813], [1.163, 7.595, 6.727], [9.184, 6.406, 9.964], [7.753, 1.89, 1.016], [0.88, 4.965, 8.111], [3.333, 5.72, 1.816], [7.102, 4.609, 5.15]], "Ti": [[9.307, 2.959, 6.407], [5.547, 2.8, 9.209], [3.38, 1.102, 7.031]]}}, "run_times": ["a learned potential's quench at 7 K/ps in LAMMPS, 4 melts to a run, 4 runs (399 to 402 atoms): 4,331 to 5,026 s each on 4 vCPUs (AMD EPYC).", "a learned potential's quench of 6 small cells in LAMMPS (79 atoms): 285 s on 4 vCPUs (AMD EPYC).", "r²SCAN relaxation, 6 runs (79 to 81 atoms): 39 to 58 s each on 16 vCPUs (AMD EPYC, Intel Xeon).", "r²SCAN single point, 6 runs (79 to 81 atoms): 6 to 10 s each on 16 vCPUs (AMD EPYC, Intel Xeon).", "HSE06 single point, 6 runs (79 to 81 atoms): 11 to 44 s each on 16 vCPUs (AMD EPYC)."]}